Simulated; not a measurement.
{"series": "Pairs of an interstitial O with a defect on a site of Al in α-Al2O3, at the charge 0", "what_changes": "the partner", "about": "These values are gathered from the members' own records, and the series may have further members that aren't given here. A pair of members is compared in the methods that have both. The methods disagree on it if two put it in opposite orders, each by more than any stated margin, and it's otherwise too close to tell if one is within that margin. Signs are counted likewise. A percentage is null where the mean size is within the margin. Agreement between methods doesn't show that they're right.", "quantities": [{"quantity": "the relaxation volume, in Å³", "methods_and_checks": ["Plane-wave PAW DFT, from supercells' stresses, with each method on its own lattice. Against measurements, and as a share of their mean size, HSE06 missed the volumes of 12 dopants in Si, Ge, GaAs and diamond by 20% on average, the pressure shifts of 16 levels in Si, Ge, GaAs and InP by 19%, and the traceless dipoles of 6 defects in Si and diamond by 26%, with every clear sign right. Most of those levels' shifts are largely the band's own. No other host was checked, and so no oxide or nitride."], "members": [{"member": "Ga on a site of Al", "HSE06": 10.6, "DD-r²SCAN": 10.3, "r²SCAN": 10.7}, {"member": "La on a site of Al", "HSE06": 26.6, "DD-r²SCAN": 26.4, "r²SCAN": 27.0}, {"member": "Y on a site of Al", "HSE06": 23.0, "DD-r²SCAN": 22.6, "r²SCAN": 23.2}], "agreement": {"margin": 0.7, "all methods": {"on_each_member's_sign": {"agree": 3, "disagree": 0}, "on_each_pair's_order": {"agree": 3, "disagree": 0}}, "DD-r²SCAN against HSE06": {"on_each_member's_sign": {"agree": 3, "disagree": 0}, "on_each_pair's_order": {"agree": 3, "disagree": 0}, "mean_difference": -0.3, "mean_absolute_difference_as_percent_of_the_mean_size": 1.5, "mean_absolute_difference_in_changes_between_members_as_percent_of_their_mean_size": 1.2}, "r²SCAN against HSE06": {"on_each_member's_sign": {"agree": 3, "disagree": 0}, "on_each_pair's_order": {"agree": 3, "disagree": 0}, "mean_difference": 0.233, "mean_absolute_difference_as_percent_of_the_mean_size": 1.2, "mean_absolute_difference_in_changes_between_members_as_percent_of_their_mean_size": 1.9}}}]}